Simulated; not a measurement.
{"material": "Pm-3m TmIn₃(100) on Aea2 Si₂CN₄(100)", "family": "metals on semiconductors and insulators", "design": {"substrate": "Si2CN4", "film": "TmIn3", "fit": 1}, "method": "One abrupt interface between two stoichiometric slabs in vacuum, at 0 K, with the film strained to the substrate. Indices are on the axes of each space group's standard setting. Each crystal was relaxed beforehand in r²SCAN+rVV10 in VASP. The learned potential PET-MAD ranked its faces and endings, and with D3 chose the arrangement, and but for magnetic metals and some other magnets set the film's thinning and inner displacements and each slab's far face, which DFT holds as they are. r²SCAN+rVV10 in our DFT code (PAW, 480 eV, dipole correction) relaxed up to 6 Å on each side of the interface, and the same atoms of each slab alone, for up to three pairs of endings. The values are those of the pair with the highest work of separation less the cost of its two cuts, which is the potential's less what the bare slabs gain in DFT. Band edges are those of the unstrained bulk crystals in HSE06, plus any spin–orbit shift from r²SCAN in VASP, lined up by the atoms' potentials in each slab's middle, and followed to the interface along any field there.", "check_against_measurements": {"summary": "The barriers were compared with published measurements on 249 pairs, whatever face was measured and with a pair's two barriers related by its measured gap, and were 0.45 eV off for electrons and 0.53 for holes (root mean square), with the largest misses on wide gaps. Their differences between two substrates under one metal beat predicting none, though for electrons only narrowly without the gaps of over 5 eV, but those between two metals on one substrate didn't: they were 0.44 eV off against 0.38, though 70% of those measured at 0.2 eV or more had the right sign. The works were compared with those of 62 pairs, mostly from liquid drops on ceramics or glass and then raised by 28% (the median by which the solid metals' calculated surface energies exceed their liquids' measured surface tensions), and were 0.76 J/m² too high on average, most of all on nitrides, SiC and diamond, and their differences were worse than predicting none (1.04 against 0.54 J/m²). The dipole is unchecked. Where two metals' barriers were calculated to differ by 0.65 eV or more, the measured difference was typically a third of that, so a ranking of metals is the calculation's, and may not hold in real contacts. The 25 electron barriers that were calculated at 0.6 eV or less, with 1.5 eV or more for holes, were 0.5 eV too low on average. About a fifth of the library was added after this comparison: most of its magnets, ordered alloys and semimetals, every crystal of over 24 atoms, and those with Pr, Nd or a noble gas. Eleven electron barriers with those metals, seven of them Cr's, were then 0.77 eV off, or 0.43 without Cr on BN, which was 2.2 eV too low. Three more were stopped unfinished.", "properties": {"electron barrier": {"bar": "missed, with an error in a change of substrate of 0.63 eV, against a bar of 0.40 and 1.31 for predicting no change", "least_change_taken_as_resolved": "0.65 eV"}, "hole barrier": {"bar": "missed, with an error in a change of substrate of 0.80 eV, against a bar of 0.40 and 1.71 for predicting no change", "least_change_taken_as_resolved": "0.8 eV"}}, "failed": {"a barrier's change between two metals on one substrate": "an error of 0.44 eV, against a bar of 0.40 and 0.38 for predicting no change", "work of separation": "an error in a change of 1.04 J/m², against a bar of 0.45 and 0.54 for predicting no change"}}, "known_limit": "Against measurements of liquid metals on crystals with a gap, this method's works of separation did worse than predicting no change. They are those of ideal, clean faces, and can be many times the measured ones, above all on diamond, SiC and nitrides. Where our DFT code holds a lanthanide's 4f shell in the core, it uses pslibrary's PAW files with an added f projector. That projector was set by agreement with VASP, so a repeat in VASP isn't wholly independent. Our DFT code often warns that a k-mesh, which is shifted off Γ, lacks the crystal's symmetry. For 107 bulk crystals with that warning, the HSE06 gaps were within 0.1 eV of VASP's. Its effect on the slabs is untested.", "warnings": ["The 4f electrons of Tm are held in the core, as for a trivalent atom, by pslibrary's PAW files with an added f projector that was set by agreement with VASP.", "Nothing tests how far the two crystals would react in time, or whether this interface could be grown. Other faces, endings or oxygen contents can give very different values."], "substrate": {"formula": "Si2CN4", "space_group": "Aea2", "lattice_lengths_A": [5.447, 13.937, 4.835], "face": "(100)", "cells_in_the_ending": 1, "outer_planes_before_relaxing": "SiN, CN₂ at 0.7 Å, SiN at 1.3 Å, SiN at 2.8 Å", "on_the_relaxed_bare_face": "each element's outermost atom lies at a depth of 0.0 Å for N, 0.4 Å for C and 0.5 Å for Si", "hse06_gap_eV": 5.77, "r2scan_rvv10_gap_without_spin_orbit_coupling_eV": 4.9, "spin_orbit_coupling_included": false, "bare_ionisation_energy_eV": 7.69, "bare_electron_affinity_eV": 1.92}, "film": {"formula": "TmIn3", "space_group": "Pm-3m", "lattice_lengths_A": [4.554, 4.554, 4.554], "face": "(100)", "cells_in_the_ending": 1, "outer_planes_before_relaxing": "TmIn, In₂ at 2.3 Å", "on_the_relaxed_bare_face": "each element's outermost atom lies at a depth of 0.0 Å for In and 0.3 Å for Tm", "note": "The lattice lengths are the unstrained crystal's, and the bare levels the strained film's.", "bare_work_function_eV": 3.67}, "fit": "5 cells of TmIn₃(100) on 3 of Si₂CN₄(100), with [02-1] along [01-3], in 101.1 Å² and 207 atoms; the film is strained by +0.7% and −3.2% in the plane and +1.3% along its normal", "values": {"electron_barrier_eV": 2.72, "hole_barrier_eV": 3.05, "work_of_separation_J_per_m2": 1.66, "shortest_distance_across_A": 2.15, "interface_dipole_eV": -0.97}, "standard_errors": {}, "definitions": {"electron_barrier_eV": "The substrate's conduction edge less the Fermi level.", "hole_barrier_eV": "The Fermi level less the substrate's valence edge.", "work_of_separation_J_per_m2": "The energy to part the interface into two relaxed slabs, with the film still strained.", "shortest_distance_across_A": "The shortest distance between an atom of the substrate and one of the film.", "interface_dipole_eV": "How far joining raises the film's levels against the substrate's, from where a common vacuum level puts them."}, "search": ["the learned potential PET-MAD, with D3's dispersion, relaxed 32 placings of 2 pairs of endings, and has a work of separation of 1.66 J/m² for this one", "Si₂CN₄ ends, before relaxing and in one cell of its face, in SiN, CN₂ at 0.7 Å, SiN at 1.3 Å, SiN at 2.8 Å", "TmIn₃ ends, before relaxing and in one cell of its face, in TmIn, In₂ at 2.3 Å", "the potential has no spin, and was given Y in place of Tm"], "other_endings": ["in the same DFT with TmIn₃ ending in In₂, TmIn at 2.3 Å, which ranks 0.77 J/m² behind: electron barrier 3.37 eV, hole barrier 2.40 eV, dipole −1.00 eV and work of separation 0.90 J/m², with a bare work function of 4.28 eV for TmIn₃ and In–N nearest across (its joined cell's furthest atom, of N, moved 0.70 Å)"], "bonding": "shortest distance across 2.15 Å (Tm–N, the film's atom first); contacts within 1.17 times their covalent radii and 0.7 Å of both atoms' shortest: Tm–N 6.9 per nm² at 2.15–2.65 Å, In–Si 2.0 per nm² at 2.62–2.64 Å, Tm–C 1.0 per nm² at 2.98 Å, Tm–Si 1.0 per nm² at 3.05 Å", "structure": {"cell_A": [[7.253, 6.968, 0.0], [-7.253, 6.968, 0.0], [0.0, 0.0, 44.8]], "symbols": "N Si N C N Si N N Si N C N Si N N Si N C N Si N N Si N C N Si N N Si N C N Si N N Si N C N Si N N Si N C N Si N N Si N C N Si N N Si N C N Si N N Si N C N Si N N Si N C N Si N N Si N C N Si N N Si N C N Si N N Si N C N Si N N Si N C N Si N N Si N C N Si N N Si N C N Si N N Si N C N Si N N Si N C N Si N N Si N C N Si N N Si N C N Si N In In Tm In In In Tm In In In Tm In In In Tm In In In Tm In In In Tm In In In Tm In In In Tm In In In Tm In In In Tm In In In Tm In In In Tm In In In Tm In In In Tm In In In Tm In", "substrate_atoms": 147, "positions_from_the_learned_potential_A": [[1.68, 9.65, 6.62], [0.19, 9.3, 7.11], [-0.53, 7.8, 7.04], [-0.29, 6.6, 7.07], [-4.99, 5.42, 7.1], [2.4, 10.76, 7.63], [-0.75, 10.46, 7.91], [1.68, 10.71, 9.25], [0.0, 11.07, 9.37], [-0.27, 12.73, 9.55], [2.2, 6.93, 9.85], [2.19, 8.1, 10.14], [2.42, 9.76, 10.48], [-0.75, 10.16, 10.63], [1.68, 10.14, 11.99], [0.01, 9.78, 12.14], [-0.27, 8.16, 12.52], [-0.24, 6.97, 12.67], [-5.11, 5.77, 12.81], [2.42, 11.12, 13.19], [-0.74, 10.77, 13.35], [1.68, 10.77, 14.71], [0.01, 11.12, 14.86], [-0.27, 12.74, 15.25], [2.18, 6.97, 15.39], [2.14, 8.16, 15.53], [2.42, 9.78, 15.92], [-0.74, 10.14, 16.07], [1.68, 10.14, 17.43], [0.01, 9.78, 17.59], [-0.27, 8.16, 17.97], [-0.24, 6.97, 18.11], [-5.11, 5.77, 18.25], [2.42, 11.12, 18.64], [-0.74, 10.77, 18.79], [1.69, 10.75, 20.16], [0.01, 11.15, 20.28], [-0.18, 12.79, 20.64], [2.22, 6.98, 20.91], [2.24, 8.16, 21.16], [2.44, 9.82, 21.39], [-0.75, 10.18, 21.48], [1.69, 10.31, 22.91], [0.01, 9.93, 23.0], [-0.1, 8.22, 23.26], [-0.36, 7.1, 23.54], [-4.79, 6.05, 23.32], [2.47, 11.4, 24.01], [-0.78, 10.79, 24.19], [-3.15, 9.65, 6.62], [-4.64, 9.3, 7.11], [-5.37, 7.8, 7.04], [-5.12, 6.6, 7.07], [4.68, 5.42, 7.1], [-2.44, 10.76, 7.63], [1.66, 3.5, 7.91], [-3.16, 10.71, 9.25], [2.42, 4.1, 9.37], [2.15, 5.76, 9.55], [-2.63, 6.93, 9.85], [-2.65, 8.1, 10.14], [-2.41, 9.76, 10.48], [1.67, 3.19, 10.63], [-3.15, 10.14, 11.99], [2.42, 2.82, 12.14], [-5.11, 8.16, 12.52], [-5.08, 6.97, 12.67], [4.56, 5.77, 12.81], [-2.41, 11.12, 13.19], [1.68, 3.8, 13.35], [-3.15, 10.77, 14.71], [2.42, 4.15, 14.86], [2.14, 5.77, 15.25], [-2.66, 6.97, 15.39], [-2.69, 8.16, 15.53], [-2.41, 9.78, 15.92], [1.68, 3.17, 16.07], [-3.15, 10.14, 17.43], [2.42, 2.82, 17.59], [-5.11, 8.16, 17.97], [-5.08, 6.97, 18.11], [4.56, 5.77, 18.25], [-2.41, 11.12, 18.64], [1.68, 3.8, 18.79], [-3.17, 10.77, 20.16], [2.42, 4.17, 20.3], [2.13, 5.8, 20.72], [-2.64, 7.0, 20.89], [-2.71, 8.17, 21.18], [-2.44, 9.83, 21.4], [1.68, 3.16, 21.51], [-3.19, 10.27, 22.91], [2.38, 3.07, 23.08], [-5.3, 8.39, 23.74], [-5.02, 7.23, 23.47], [4.85, 6.0, 23.23], [-2.39, 11.36, 24.05], [1.7, 4.22, 24.13], [-0.73, 2.68, 6.62], [-2.22, 2.33, 7.11], [4.3, 7.8, 7.04], [4.55, 6.6, 7.07], [-0.15, 5.42, 7.1], [-0.02, 3.79, 7.63], [-3.17, 3.5, 7.91], [-0.74, 3.74, 9.25], [-2.42, 4.1, 9.37], [-2.69, 5.76, 9.55], [7.04, 6.93, 9.85], [-0.23, 1.13, 10.14], [0.0, 2.79, 10.48], [-3.16, 3.19, 10.63], [-0.74, 3.17, 11.99], [-2.41, 2.82, 12.14], [4.56, 8.16, 12.52], [4.59, 6.97, 12.67], [-0.27, 5.77, 12.81], [0.01, 4.15, 13.19], [-3.15, 3.8, 13.35], [-0.74, 3.8, 14.71], [-2.41, 4.15, 14.86], [-2.69, 5.77, 15.25], [7.01, 6.97, 15.39], [-0.27, 1.2, 15.53], [0.01, 2.82, 15.92], [-3.15, 3.17, 16.07], [-0.74, 3.17, 17.43], [-2.41, 2.82, 17.59], [4.56, 8.16, 17.97], [4.59, 6.97, 18.11], [-0.27, 5.77, 18.25], [0.01, 4.15, 18.64], [-3.15, 3.8, 18.79], [-0.73, 3.78, 20.16], [-2.4, 4.19, 20.29], [-2.62, 5.82, 20.66], [7.02, 6.99, 20.91], [-0.35, 1.19, 21.22], [-0.0, 2.84, 21.4], [-3.14, 3.24, 21.54], [-0.73, 3.33, 22.91], [-2.41, 3.02, 23.08], [4.53, 8.37, 23.72], [4.72, 7.17, 23.43], [-0.69, 5.96, 23.91], [0.03, 4.35, 24.09], [-3.15, 3.96, 24.31], [-1.15, 1.31, 38.18], [3.21, 6.88, 38.18], [3.93, 8.98, 35.66], [5.38, 6.19, 35.79], [-1.15, 1.31, 33.36], [3.2, 6.89, 33.36], [3.93, 9.0, 31.05], [5.35, 6.19, 31.08], [-1.18, 1.33, 28.72], [3.22, 6.91, 28.62], [3.88, 9.07, 25.96], [5.4, 6.31, 26.52], [-4.05, 6.88, 38.18], [0.31, 12.46, 38.18], [-6.23, 7.58, 35.66], [-4.77, 4.8, 35.79], [-4.05, 6.89, 33.36], [0.3, 12.46, 33.36], [-6.21, 7.61, 31.02], [-4.8, 4.81, 30.99], [-4.01, 6.9, 28.64], [0.24, 12.53, 28.72], [-6.16, 7.68, 26.2], [2.22, 11.76, 26.68], [-2.6, 11.07, 38.18], [1.76, 2.7, 38.18], [2.48, 4.8, 35.66], [-3.32, 8.98, 35.79], [-2.6, 11.07, 33.36], [1.75, 2.71, 33.36], [2.47, 4.78, 31.0], [-3.3, 8.98, 31.07], [-2.6, 11.05, 28.68], [1.81, 2.71, 28.61], [2.62, 4.74, 26.15], [-3.22, 8.82, 26.39], [1.75, 9.67, 38.18], [-1.15, 8.28, 38.18], [-0.42, 10.37, 35.66], [1.03, 7.59, 35.79], [1.75, 9.68, 33.36], [-1.15, 8.28, 33.36], [-0.42, 10.36, 31.02], [1.02, 7.57, 31.07], [1.75, 9.58, 28.68], [-1.15, 8.18, 28.57], [-0.51, 10.43, 26.33], [1.07, 7.57, 26.42], [0.3, 5.49, 38.18], [-2.6, 4.1, 38.18], [-1.87, 6.19, 35.66], [-0.42, 3.4, 35.79], [0.3, 5.49, 33.36], [-2.6, 4.1, 33.36], [-1.88, 6.17, 31.02], [-0.42, 3.42, 30.97], [0.31, 5.52, 28.57], [-2.64, 4.1, 28.59], [-2.2, 5.73, 25.72], [-0.44, 3.38, 26.57]], "relaxed_positions_A": [[1.68, 9.65, 6.62], [0.19, 9.3, 7.11], [-0.53, 7.8, 7.04], [-0.29, 6.6, 7.07], [-4.99, 5.42, 7.1], [2.4, 10.76, 7.63], [-0.75, 10.46, 7.91], [1.68, 10.71, 9.25], [0.0, 11.07, 9.37], [-0.27, 12.73, 9.55], [2.2, 6.93, 9.85], [2.19, 8.1, 10.14], [2.42, 9.76, 10.48], [-0.75, 10.16, 10.63], [1.68, 10.14, 11.99], [0.01, 9.78, 12.14], [-0.27, 8.16, 12.52], [-0.24, 6.97, 12.67], [-5.11, 5.77, 12.81], [2.42, 11.12, 13.19], [-0.74, 10.77, 13.35], [1.68, 10.77, 14.71], [0.01, 11.12, 14.86], [-0.27, 12.74, 15.25], [2.18, 6.97, 15.39], [2.14, 8.16, 15.53], [2.42, 9.78, 15.92], [-0.74, 10.14, 16.07], [1.68, 10.14, 17.43], [0.01, 9.78, 17.59], [-0.27, 8.16, 17.97], [-0.24, 6.97, 18.11], [-5.11, 5.77, 18.25], [2.42, 11.12, 18.64], [-0.74, 10.77, 18.79], [1.68, 10.76, 20.16], [0.01, 11.16, 20.29], [-0.21, 12.81, 20.6], [2.2, 7.0, 20.9], [2.23, 8.18, 21.13], [2.43, 9.84, 21.42], [-0.75, 10.21, 21.5], [1.68, 10.3, 22.92], [-0.0, 9.91, 23.03], [-0.14, 8.17, 23.2], [-0.4, 7.07, 23.53], [-4.84, 6.04, 23.31], [2.46, 11.39, 24.06], [-0.8, 10.73, 24.24], [-3.15, 9.65, 6.62], [-4.64, 9.3, 7.11], [-5.37, 7.8, 7.04], [-5.12, 6.6, 7.07], [4.68, 5.42, 7.1], [-2.44, 10.76, 7.63], [1.66, 3.5, 7.91], [-3.16, 10.71, 9.25], [2.42, 4.1, 9.37], [2.15, 5.76, 9.55], [-2.63, 6.93, 9.85], [-2.65, 8.1, 10.14], [-2.41, 9.76, 10.48], [1.67, 3.19, 10.63], [-3.15, 10.14, 11.99], [2.42, 2.82, 12.14], [-5.11, 8.16, 12.52], [-5.08, 6.97, 12.67], [4.56, 5.77, 12.81], [-2.41, 11.12, 13.19], [1.68, 3.8, 13.35], [-3.15, 10.77, 14.71], [2.42, 4.15, 14.86], [2.14, 5.77, 15.25], [-2.66, 6.97, 15.39], [-2.69, 8.16, 15.53], [-2.41, 9.78, 15.92], [1.68, 3.17, 16.07], [-3.15, 10.14, 17.43], [2.42, 2.82, 17.59], [-5.11, 8.16, 17.97], [-5.08, 6.97, 18.11], [4.56, 5.77, 18.25], [-2.41, 11.12, 18.64], [1.68, 3.8, 18.79], [-3.17, 10.78, 20.15], [2.41, 4.17, 20.31], [2.12, 5.81, 20.69], [-2.65, 7.02, 20.87], [-2.71, 8.19, 21.13], [-2.44, 9.85, 21.41], [1.67, 3.17, 21.52], [-3.2, 10.27, 22.89], [2.37, 3.05, 23.1], [-5.33, 8.39, 23.73], [-5.06, 7.21, 23.44], [4.88, 6.01, 23.25], [-2.42, 11.33, 24.09], [1.7, 4.19, 24.16], [-0.73, 2.68, 6.62], [-2.22, 2.33, 7.11], [4.3, 7.8, 7.04], [4.55, 6.6, 7.07], [-0.15, 5.42, 7.1], [-0.02, 3.79, 7.63], [-3.17, 3.5, 7.91], [-0.74, 3.74, 9.25], [-2.42, 4.1, 9.37], [-2.69, 5.76, 9.55], [7.04, 6.93, 9.85], [-0.23, 1.13, 10.14], [0.0, 2.79, 10.48], [-3.16, 3.19, 10.63], [-0.74, 3.17, 11.99], [-2.41, 2.82, 12.14], [4.56, 8.16, 12.52], [4.59, 6.97, 12.67], [-0.27, 5.77, 12.81], [0.01, 4.15, 13.19], [-3.15, 3.8, 13.35], [-0.74, 3.8, 14.71], [-2.41, 4.15, 14.86], [-2.69, 5.77, 15.25], [7.01, 6.97, 15.39], [-0.27, 1.2, 15.53], [0.01, 2.82, 15.92], [-3.15, 3.17, 16.07], [-0.74, 3.17, 17.43], [-2.41, 2.82, 17.59], [4.56, 8.16, 17.97], [4.59, 6.97, 18.11], [-0.27, 5.77, 18.25], [0.01, 4.15, 18.64], [-3.15, 3.8, 18.79], [-0.74, 3.79, 20.16], [-2.41, 4.19, 20.3], [-2.64, 5.84, 20.62], [7.0, 7.01, 20.89], [-0.36, 1.21, 21.19], [-0.01, 2.85, 21.41], [-3.15, 3.26, 21.55], [-0.74, 3.33, 22.91], [-2.42, 3.01, 23.1], [4.5, 8.38, 23.74], [4.71, 7.18, 23.44], [-0.72, 5.93, 23.92], [0.01, 4.31, 24.14], [-3.14, 3.96, 24.34], [-1.11, 1.31, 38.01], [3.24, 6.88, 38.02], [3.97, 8.97, 35.49], [5.42, 6.19, 35.63], [-1.11, 1.31, 33.2], [3.24, 6.89, 33.2], [3.96, 9.0, 30.91], [5.39, 6.19, 30.98], [-1.15, 1.31, 28.67], [3.26, 6.9, 28.52], [3.94, 9.08, 25.98], [5.52, 6.36, 26.43], [-4.01, 6.88, 38.01], [0.34, 12.46, 38.02], [-6.19, 7.58, 35.49], [-4.74, 4.8, 35.63], [-4.01, 6.89, 33.2], [0.34, 12.46, 33.2], [-6.17, 7.61, 30.91], [-4.76, 4.8, 30.9], [-3.97, 6.9, 28.6], [0.26, 12.51, 28.68], [-6.07, 7.72, 26.19], [2.19, 11.77, 26.64], [-2.56, 11.06, 38.01], [1.79, 2.7, 38.02], [2.52, 4.79, 35.49], [-3.29, 8.98, 35.63], [-2.56, 11.07, 33.2], [1.79, 2.71, 33.2], [2.53, 4.78, 30.88], [-3.25, 8.97, 30.93], [-2.56, 11.06, 28.59], [1.85, 2.73, 28.56], [2.7, 4.7, 26.1], [-3.14, 8.77, 26.32], [1.79, 9.67, 38.01], [-1.11, 8.28, 38.02], [-0.38, 10.37, 35.49], [1.07, 7.58, 35.63], [1.79, 9.67, 33.2], [-1.11, 8.28, 33.2], [-0.38, 10.37, 30.92], [1.06, 7.56, 30.95], [1.76, 9.58, 28.6], [-1.1, 8.17, 28.53], [-0.49, 10.39, 26.34], [1.14, 7.57, 26.33], [0.34, 5.49, 38.01], [-2.56, 4.1, 38.02], [-1.84, 6.19, 35.49], [-0.38, 3.4, 35.63], [0.34, 5.49, 33.2], [-2.56, 4.1, 33.2], [-1.84, 6.16, 30.9], [-0.37, 3.42, 30.86], [0.36, 5.52, 28.47], [-2.61, 4.08, 28.53], [-2.15, 5.71, 25.79], [-0.41, 3.32, 26.56]], "largest_force_eV_per_A": 0.06}, "run_times": ["structure search with the learned potential PET-MAD and D3 (207 atoms): 735 s on 16 vCPUs (AMD EPYC).", "r²SCAN+rVV10 potentials and edges of a bulk crystal in our DFT code (14 atoms): 5 s on 16 vCPUs (AMD EPYC).", "HSE06 band edges of a bulk crystal in our DFT code (14 atoms): 16 s on 16 vCPUs (AMD EPYC).", "r²SCAN+rVV10 relaxation of a slab in our DFT code, 5 runs (60 to 207 atoms): 61 to 587 s each on 16 vCPUs (AMD EPYC, Intel Xeon).", "r²SCAN+rVV10 single point of a slab in our DFT code, 2 runs (207 atoms): 197 to 283 s each on 60 vCPUs (Intel Xeon).", "r²SCAN+rVV10 single point of a slab in our DFT code, 3 runs (60 to 147 atoms): 82 to 102 s each on 16 vCPUs (AMD EPYC, Intel Xeon)."]}